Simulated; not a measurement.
{"formula": "Cs4Hg3F10", "space_group": "I4/mmm", "property": "effective masses", "method": {"name": "r²SCAN without spin–orbit coupling or phonons, as the bare bands' conductivity masses, averaged over each edge's carriers at 300 K", "program": "The DFT code and BoltzTraP2 26.3.1"}, "notes": ["A carrier's mass is the harmonic mean over directions.", "The distance to the next band is the least at one k-point, among the states within 0.1 eV of the edge.", "Spin–orbit coupling on its heavy atoms can change the masses markedly.", "Values are capped at 50 mₑ. A heavier mass is only rough, and the interpolation's noise can make it far too light.", "Coordinates of k are in the reciprocal axes of the conventional cell.", "The remaining notes are on the crystal's structure and ground state.", "The gap of a halide in r²SCAN is typically 25 to 35% too narrow, by our tests.", "With spin–orbit coupling a gap in r²SCAN is usually too narrow, so it needn't be nearer the real one than the gap without."], "caution": "Some of these results are doubtful; see the notes after them.", "structure": {"cell": {"a": 4.609, "c": 32.781}, "sites": [["Cs", "4e", 0, 0, 0.298], ["Cs", "4e", 0, 0, 0.4312], ["Hg", "2a", 0, 0, 0], ["Hg", "4e", 0, 0, 0.1395], ["F", "4c", 0, 0.5, 0], ["F", "4e", 0, 0, 0.0697], ["F", "4e", 0, 0, 0.2083], ["F", "8g", 0, 0.5, 0.138]], "relaxed_in": "r²SCAN", "starting_structure": "a guess, made by putting other elements into another crystal's structure, and relaxing or resizing it with learned potentials"}, "values": {"electron_mass_mₑ": 0.54, "electron_masses_by_direction_mₑ": {"in the ab plane": 0.43, "along c": 1.2}, "electron_density_of_states_mass_mₑ": 0.55, "effective_density_of_conduction_states_at_300_K_per_cm3": 1e+19, "conduction_bottom_at": "Γ", "distance_to_the_next_conduction_band_eV": 0.76, "hole_mass_mₑ": 1.5, "hole_masses_by_direction_mₑ": {"in the ab plane": 1.0, "along c": "over 50"}, "hole_density_of_states_mass_mₑ": 5.6, "effective_density_of_valence_states_at_300_K_per_cm3": 3.3e+20, "valence_top_at": "zone-boundary point k = (0.5, 0.5, 0)", "distance_to_the_next_valence_band_eV": 0.0}, "ground_state": {"method": "r²SCAN", "program": "dft", "energy_above_hull_meV_per_atom": 0, "magnetic_order": "none"}, "notes_on_the_results": {"notes": ["Holes, whose edge lies at the zone-boundary point k = (0.5, 0.5, 0): 1.03 mₑ in the ab plane and 14000 along c, with a harmonic mean of 1.54. Their density-of-states mass, with all bands and valleys, is 5.63 mₑ. Two bands meet at the edge, to within 5 meV.", "The gap of these bands, 1.60 eV, is well under HSE06's with spin–orbit coupling, 2.69, so their edges may be other states than the real ones, or have other shapes."], "on_the_method": {"known_error": "These bands' gap is far from HSE06's, which our tests don't cover, and a light band's mass can then be off by a factor of two or more."}}, "run_times": {"this_property": ["r²SCAN single point with band energies, 2 runs (17 atoms, 25 k-points): 8 s (bands at 1 k-point) and 16 s (bands at 30 k-points) on 4 vCPUs (Intel Xeon).", "r²SCAN single point with band energies, 4 runs (17 atoms, 25 k-points): from 24 s (bands at 167 k-points) to 38 s (bands at 320 k-points) on 16 vCPUs (Intel Xeon), summing to 1.9 min.", "BoltzTraP2, band interpolation and Boltzmann transport (17 atoms, 5 bands, 383 irreducible k-points): 4 s on 4 vCPUs (AMD EPYC).", "Together these used 32 vCPU-minutes."]}}